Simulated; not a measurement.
{"reaction": "TaI5 + SiH2 → Ta(SiH2I)I4", "what": "Insertion in the gas: SiH2 inserts into the Ta–I bond.", "about": "One reaction of two uncharged molecules in the gas. The first is a precursor for atomic layer or chemical vapour deposition, a fragment of one or the product of its earlier exchanges, and the other a co-reactant, etchant, by-product or radical that it may meet. Such reactions run where doses overlap, and are only analogues of those on a surface. The reaction was listed by rule, so the same pair may react faster in another way, and its molecules may never have been made. Each is taken as a monomer, though some, such as BH3 and many of Al's, dimerise. Formulas show which atoms are joined, and no multiple bonds.", "method": {"program": "PySCF 2.15.1, in Gaussian basis sets with density fitting. Elements beyond Kr have scalar-relativistic core potentials, and lighter ones no relativity.", "search": "The learned potential OrbMol-v2 searched each molecule's shapes, conformers and spins. It sought the path from random guesses with the bonds half made, and by drawing the free molecules together, and followed each saddle down on both sides. Isomers of one complex are taken to interconvert freely.", "structures": "The lowest few forms of each molecule and the lowest path's saddles were relaxed in ωB97X-D3(BJ), in def2-TZVP with def2-SVP on C and H. So were that path's intermediates, and the reactants' complex and the deepest one where the potential binds them by over 34 kJ/mol, in one whole spin. That functional also gave the harmonic vibrations (by finite differences), the dipoles, the Mayer bond orders and the Hirshfeld charges, whose free atoms are spherical, spin-restricted Hartree–Fock ones.", "energies": "Single points on those structures in def2-TZVPD, with no counterpoise correction. ωB97M-V is the main method, and each molecule has the spin that is lowest in it. Open shells are unrestricted, and so is a singlet saddle, pair's complex or molecule with a partly filled d shell, where ωB97X-D3(BJ) finds that lower. Those states were tested for stability only in that functional, from which the others start. The d⁰ molecules of Cr, Ru and Os were tested too, unless a doubt says otherwise, but are taken as open shells only where all four functionals prefer that by 8 kJ/mol or more, since exact exchange favours it. Other singlet molecules are restricted and untested. r²SCAN has no exact exchange, and usually puts barriers too low. Spin–orbit coupling is left out, but for the levels of free O, OH and halogen atoms, which are from separate first-order PBE0 runs in our DFT code.", "CCSD(T)": "On restricted Hartree–Fock orbitals with a frozen core, in def2-TZVPP, plus MP2's change on going to def2-QZVPP. It isn't extrapolated to a complete basis. Transition metals' outer s and p shells, and the d shells of Ga to Br and In to I, are correlated in these valence bases with no counterpoise correction, which overbinds their saddles and complexes (by up to 26 kJ/mol, or 39%, in a few tests in MP2).", "thermal_terms": "Ideal gases at 1 bar, of rigid rotors with unscaled harmonic vibrations, each in one conformer. The entropy of modes under about 100 cm⁻¹ is damped by Grimme's formula. All the methods share these terms.", "rates": "Transition-state theory from the free reactants over each saddle, with Eckart's tunnelling. That is in series with their meeting, as hard spheres 5 Å across, and with the products' parting, by detailed balance with such a meeting (or for a single product, with its falling apart at kT/h). They're forward rates, in the limit of high pressure, with any complex in a steady state. An error of 10 kJ/mol changes one eightfold at 300 °C. The shared entropies' error can be tenfold too, and isn't in the spread."}, "known_errors": ["Against measurements on small molecules, ωB97M-V missed three of our five marks. Its reaction enthalpies are off by 7 kJ/mol on average (8%) in 27 cases with no transition metal, which passed, and by 20 (24%) in 14 with one, which missed. Its 16 rates of abstraction are off threefold on average, which passed. Its 12 other rates are off twentyfold, and their changes between like cases by 106%, which missed. The worst are its only two of transition metals: Ti(NMe2)4 with NH3 is ten million times too slow, for no known reason, and Fe(CO)4 with H2, which changes spin, 20,000 times too fast. Its 20 activation energies are off by 7 kJ/mol (42%), which missed. In that order CCSD(T), which lacks that Ti case, is off by 6%, 16%, elevenfold, eightfold and 21%. Four more cases have no calculated rate. Nearly all the rates are of silanes and germanes, and none is of Mo, W, Ru, Rh or Ir, nor of an exchange between centres, a silylation, an addition to an oxo or a transfer of O.", "In 47 random cases with a rate, most of them small, a separate search from other random starts gave one over ten times higher in 1 (2%), by 300,000 times, and over ten times lower in 2.", "DFT refines only the potential's lowest saddle for a stage, unless that fails. "], "molecules": {"TaI5": {"spin": "singlet", "reacting_bonds": ["Ta–I 2.61 Å, order 1.26"], "charges_e": ["Ta +0.34"], "dipole_D": 0.01, "symmetry_number": 6}, "SiH2": {"spin": "singlet", "dipole_D": 0.27, "symmetry_number": 2}, "Ta(SiH2I)I4": {"spin": "singlet", "reacting_bonds": ["Ta–Si 2.56 Å, order 0.88", "Si–I 2.47 Å, order 0.93"], "charges_e": ["Ta +0.24", "Si +0.13"], "dipole_D": 1.29, "symmetry_number": 1}}, "the_parted_bond_in_the_product": "Ta–I 2.98 Å, order 0.51", "reaction_enthalpy_at_298_K_kJ_mol": {"ωB97M-V": -227.9, "PW6B95-D3(BJ)": -241.5, "PBE0-D3(BJ)": -246.1, "r²SCAN-D4": -233.1, "CCSD(T)": -228.1, "range": "18.2 kJ/mol, 8% of their mean size", "signs": "agree"}, "of_which_zero_point_kJ_mol": 17.0, "reaction_entropy_at_298_K_J_mol_K": -161.2, "ωB97M-V_reaction_free_energy_at_1_bar_kJ_mol": {"100 °C": -167.5, "200 °C": -151.0, "300 °C": -134.6, "400 °C": -118.4}, "paths": [{"whole_spin": "singlet", "tries": 64, "path": "The lowest found. A lower one may exist.", "stages": [{"no_barrier": "On the potential the free reactants can fall together into the product with no barrier. ωB97X-D3(BJ) single points at 24 places on that approach, from +9 to -282 kJ/mol over those molecules in their lowest spins, show none over 4 kJ/mol, though one between two of them wouldn't show, and that functional and basis tend to bind more than ωB97M-V does."}], "lowest_complexes_found": [{"what": "the reactants' complex", "enthalpy_over_the_free_reactants_at_298_K_kJ_mol": {"ωB97M-V": -130.1, "PW6B95-D3(BJ)": -148.9, "PBE0-D3(BJ)": -148.6, "r²SCAN-D4": -137.8, "range": "18.8 kJ/mol, 13% of their mean size", "signs": "agree"}, "entropy_at_298_K_J_mol_K": -153.3, "parting": ["Ta–I 2.81 Å, order 0.70"], "forming": ["Ta–Si 3.23 Å, order 0.27", "Si–I 2.60 Å, order 0.78"], "other_bonds_between_the_two": ["Ta–H 1.94 Å, order 0.40"], "charge_on_the_first_reactants_atoms_e": 0.11}]}], "rates": {"no_saddle": "The methods enter only by the reaction's free energy, so their agreement says nothing of the rate's error.", "°C": [100, 200, 300, 400], "log10_rate_constant_cm3_per_molecule_and_s": {"hard spheres": [-9.4, -9.3, -9.3, -9.3]}, "ωB97M-V_log10_chance_per_collision": [0.0, 0.0, 0.0, 0.0], "ωB97M-V_limited_at_300_°C_by": "the reactants' meeting, so this is only a ceiling, and the need to line up can make the real rate far lower"}, "doubts": ["A single product has to lose its energy in collisions, so at a reactor's low pressure the rate can be far lower, or the product may fall apart in another way."], "notes_on_the_results": {"doubts": ["In the product the parted bond is only 0.37 Å longer than it was, so some of it remains, as a bridge or as in a σ complex."]}, "run_times": ["search over shapes, conformers and spins, with the learned potential OrbMol-v2, 3 runs (3 to 9 atoms): 13 to 43 s each on 4 vCPUs (AMD EPYC, Intel Xeon).", "ωB97X-D3(BJ) relaxations and vibrations, and single points in four functionals, in PySCF (6 atoms): 1,069 s on 8 vCPUs (AMD EPYC).", "ωB97X-D3(BJ) relaxations and vibrations, and single points in four functionals, in PySCF (3 atoms): 13 s on 4 vCPUs (AMD EPYC).", "ωB97X-D3(BJ) relaxations and vibrations, and single points in four functionals, in PySCF (9 atoms): 2,273 s on 16 vCPUs (AMD EPYC).", "search for a reaction's path, with the learned potential OrbMol-v2 (9 atoms): 103 s on 16 vCPUs (Intel Xeon).", "ωB97X-D3(BJ) single points along a path, in PySCF (9 atoms): 589 s on 16 vCPUs (AMD EPYC).", "ωB97X-D3(BJ) relaxation of a complex, its vibrations, and single points in four functionals, in PySCF (9 atoms): 1,352 s on 16 vCPUs (AMD EPYC).", "CCSD(T) in a triple-zeta basis, and MP2 in that and a quadruple-zeta one, in PySCF, 2 runs (6 to 9 atoms): 3,998 to 6,177 s each on 32 vCPUs (AMD EPYC, Intel Xeon).", "CCSD(T) in a triple-zeta basis, and MP2 in that and a quadruple-zeta one, in PySCF (3 atoms): 7 s on 4 vCPUs (AMD EPYC)."]}